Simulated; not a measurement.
{"series": "Selective deposition: HfCl₄ [hafnium tetrachloride] on a layer of each inhibitor on bare NiSi(010), in the setting Pnma, whose b is the shortest axis", "what_changes": "the inhibitor", "about": "These values are gathered from the members' own records, and the series may have further members that aren't given here. A pair of members is compared in the methods that have both. The methods disagree on it if two put it in opposite orders, each by more than any stated margin, and it's otherwise too close to tell if one is within that margin. Signs are counted likewise. A percentage is null where the mean size is within the margin. Agreement between methods doesn't show that they're right.", "quantities": [{"quantity": "the whole precursor's adsorption energy on the full layer, in eV", "methods_and_checks": ["Plane-wave PAW DFT on slabs in the DFT code. Learned potentials proposed the structures, r²SCAN+rVV10 converged them, and any other method is a single point on those. Energies have no zero-point terms. Each member has the fastest of its searched reactions, by transition-state theory at 250 °C and 10 Pa, so the sort can change along the series. A product can fall back until its by-product leaves, or until a further step uses it up, which is assumed to take a second. An H atom that splits off an arriving molecule on a metal is assumed not to return. The layer is one packing in a small periodic cell, on an ideal slab, and a missing molecule repeats in every cell. A real layer has a range of gaps, and boundaries and dirt, and can spread aside to make room. A co-reactant can also change it, as by hydrolysing a silane's remaining ligands. So these numbers don't say whether a real film grows. No barrier in a layer has been checked against a measurement. Forty cases on layers were searched again, from another seed and with twice the effort. In r²SCAN+rVV10, 76 bound states moved by 0.06 eV on average (5% of the binding), and three were lower by 0.2 to 0.9 eV. 126 reactions' tops moved by 0.15 eV (13% of their mean distance from the gas's level): 12 were lower by 0.2 to 1.3 eV, and 14 higher by 0.2 to 1.0. So the fastest rate at 250 °C moved over a hundredfold on 17 of 75 faces. Both searches share their potentials and their rules for sites, and can miss the same path. These are calculated steps on ideal slabs, and no forecast of whether or where a film grows, even where the methods agree. A rule that we built on such steps called 22 of 50 published cases of selective deposition rightly (44%), where always saying “no selectivity” gets 25."], "members": [{"member": "SiMe₃(NMe₂) [(dimethylamino)trimethylsilane]", "r²SCAN+rVV10": -1.75, "rev-vdW-DF2": -1.39, "optB88-vdW": -1.49}, {"member": "aniline", "r²SCAN+rVV10": -0.71, "rev-vdW-DF2": -0.56, "optB88-vdW": -0.77}]}, {"quantity": "the energy of the fastest reaction's top on the full layer, from the reactants, in eV", "methods_and_checks": ["Plane-wave PAW DFT on slabs in the DFT code. Learned potentials proposed the structures, r²SCAN+rVV10 converged them, and any other method is a single point on those. Energies have no zero-point terms. Each member has the fastest of its searched reactions, by transition-state theory at 250 °C and 10 Pa, so the sort can change along the series. A product can fall back until its by-product leaves, or until a further step uses it up, which is assumed to take a second. An H atom that splits off an arriving molecule on a metal is assumed not to return. The layer is one packing in a small periodic cell, on an ideal slab, and a missing molecule repeats in every cell. A real layer has a range of gaps, and boundaries and dirt, and can spread aside to make room. A co-reactant can also change it, as by hydrolysing a silane's remaining ligands. So these numbers don't say whether a real film grows. No barrier in a layer has been checked against a measurement. Forty cases on layers were searched again, from another seed and with twice the effort. In r²SCAN+rVV10, 76 bound states moved by 0.06 eV on average (5% of the binding), and three were lower by 0.2 to 0.9 eV. 126 reactions' tops moved by 0.15 eV (13% of their mean distance from the gas's level): 12 were lower by 0.2 to 1.3 eV, and 14 higher by 0.2 to 1.0. So the fastest rate at 250 °C moved over a hundredfold on 17 of 75 faces. Both searches share their potentials and their rules for sites, and can miss the same path. These are calculated steps on ideal slabs, and no forecast of whether or where a film grows, even where the methods agree. A rule that we built on such steps called 22 of 50 published cases of selective deposition rightly (44%), where always saying “no selectivity” gets 25."], "members": [{"member": "SiMe₃(NMe₂) [(dimethylamino)trimethylsilane]", "note": "HfCl₄ → HfCl₃* + Cl*. Somewhere on its path other bonds changed too, or an inhibitor was pushed up.", "r²SCAN+rVV10": -1.08, "rev-vdW-DF2": -0.92, "optB88-vdW": -1.07}, {"member": "aniline", "note": "[C₆H₅N]H* + HfCl₄ → [C₆H₅N]HfCl₃* + HCl, where the inhibitor's group is in square brackets. Its top is a constrained structure, and no saddle. The path was still rising at its top, so the true one may be higher, unless that rise was only the springs' strain.", "r²SCAN+rVV10": 0.9, "rev-vdW-DF2": 1.0, "optB88-vdW": 0.82}]}, {"quantity": "the whole precursor's adsorption energy on the layer with one molecule missing, in eV", "methods_and_checks": ["Plane-wave PAW DFT on slabs in the DFT code. Learned potentials proposed the structures, r²SCAN+rVV10 converged them, and any other method is a single point on those. Energies have no zero-point terms. Each member has the fastest of its searched reactions, by transition-state theory at 250 °C and 10 Pa, so the sort can change along the series. A product can fall back until its by-product leaves, or until a further step uses it up, which is assumed to take a second. An H atom that splits off an arriving molecule on a metal is assumed not to return. The layer is one packing in a small periodic cell, on an ideal slab, and a missing molecule repeats in every cell. A real layer has a range of gaps, and boundaries and dirt, and can spread aside to make room. A co-reactant can also change it, as by hydrolysing a silane's remaining ligands. So these numbers don't say whether a real film grows. No barrier in a layer has been checked against a measurement. Forty cases on layers were searched again, from another seed and with twice the effort. In r²SCAN+rVV10, 76 bound states moved by 0.06 eV on average (5% of the binding), and three were lower by 0.2 to 0.9 eV. 126 reactions' tops moved by 0.15 eV (13% of their mean distance from the gas's level): 12 were lower by 0.2 to 1.3 eV, and 14 higher by 0.2 to 1.0. So the fastest rate at 250 °C moved over a hundredfold on 17 of 75 faces. Both searches share their potentials and their rules for sites, and can miss the same path. These are calculated steps on ideal slabs, and no forecast of whether or where a film grows, even where the methods agree. A rule that we built on such steps called 22 of 50 published cases of selective deposition rightly (44%), where always saying “no selectivity” gets 25."], "members": [{"member": "aniline", "r²SCAN+rVV10": -0.97, "rev-vdW-DF2": -0.75, "optB88-vdW": -0.9}]}, {"quantity": "the energy of the fastest reaction's top on the layer with one molecule missing, from the reactants, in eV", "methods_and_checks": ["Plane-wave PAW DFT on slabs in the DFT code. Learned potentials proposed the structures, r²SCAN+rVV10 converged them, and any other method is a single point on those. Energies have no zero-point terms. Each member has the fastest of its searched reactions, by transition-state theory at 250 °C and 10 Pa, so the sort can change along the series. A product can fall back until its by-product leaves, or until a further step uses it up, which is assumed to take a second. An H atom that splits off an arriving molecule on a metal is assumed not to return. The layer is one packing in a small periodic cell, on an ideal slab, and a missing molecule repeats in every cell. A real layer has a range of gaps, and boundaries and dirt, and can spread aside to make room. A co-reactant can also change it, as by hydrolysing a silane's remaining ligands. So these numbers don't say whether a real film grows. No barrier in a layer has been checked against a measurement. Forty cases on layers were searched again, from another seed and with twice the effort. In r²SCAN+rVV10, 76 bound states moved by 0.06 eV on average (5% of the binding), and three were lower by 0.2 to 0.9 eV. 126 reactions' tops moved by 0.15 eV (13% of their mean distance from the gas's level): 12 were lower by 0.2 to 1.3 eV, and 14 higher by 0.2 to 1.0. So the fastest rate at 250 °C moved over a hundredfold on 17 of 75 faces. Both searches share their potentials and their rules for sites, and can miss the same path. These are calculated steps on ideal slabs, and no forecast of whether or where a film grows, even where the methods agree. A rule that we built on such steps called 22 of 50 published cases of selective deposition rightly (44%), where always saying “no selectivity” gets 25."], "members": [{"member": "aniline", "note": "[C₆H₅N]H* + HfCl₄ → [C₆H₅N]HfCl₃* + HCl, where the inhibitor's group is in square brackets. Its top is a constrained structure, and no saddle. The path was still rising at its top, so the true one may be higher, unless that rise was only the springs' strain. Somewhere on its path other bonds changed too, or an inhibitor was pushed up.", "r²SCAN+rVV10": 0.49, "rev-vdW-DF2": 0.62, "optB88-vdW": 0.51}]}]}